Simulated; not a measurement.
{"title": "H dissolved in ordered Ta₄N₃, between its sites and at its vacancies", "series": ["H in conducting nitrides, at vacancies", "H in conducting nitrides, between the sites", "Light impurities in ordered Ta₄N₃, at N vacancies", "Light impurities in ordered Ta₄N₃, between the sites"], "method": "Plane-wave PAW DFT in VASP 6.6.1, in a neutral periodic cell of the ideal crystal, of fixed size, with no spin–orbit coupling. The supercells have no spin, though PBEsol tested the guest's main structures for a moment. The learned potentials PET-MAD-S 1.6 and PET-OMat-S 1.0 proposed structures and shaped the optimiser's steps, and give none of the values. r²SCAN relaxed them with quicker settings: a coarse 2×2×2 k-mesh, a smearing of 0.2 eV, a cutoff of 400 eV, and softer PAW datasets, some with fewer semicore shells. Those also gave the guest's force constants, by central differences with the host held still. Its final energies are single points at 500 eV, with the recommended or harder datasets, on a 5×5×5 mesh in the coarse mesh's density (Harris's energy), extrapolated from a smearing of 0.1 eV to none. For those each structure was given any symmetry that it had within 0.1 Å, and stretched to those datasets' lattice, which was relaxed at 800 eV. r²SCAN+rVV10, PBEsol and RPBE gave single points at those structures on the coarse mesh, stretched to each one's own lattice (for r²SCAN+rVV10 only to first order, by the pressure), and take r²SCAN's correction for the mesh and its force constants. Each relaxed its own gases and elements.", "search": "Each potential relaxed the guest from starts all over the crystal and within 2.8 Å of each vacancy, and shook the lowest forms. Forms with a neighbour of another element in the vacancy, and the guest at that neighbour's site, were also sought. r²SCAN screened the unlike low ones by single points, and relaxed the likeliest. A lower form can be missed, and the guest meets no other defect or guest. Twenty random cases were searched again, harder and from another seed but with the same potentials. They gave no lower interstitial, and one trap that was 0.04 eV lower. ", "definitions": "A solution energy is that of putting one guest atom in the crystal, in the lowest form found, and is positive where that costs energy. It's static unless it has the zero-point energies, of the guest and the gas alone. At a vacancy the guest may take the empty site or lie beside it, and the removed atom joins its own pure element (N₂ gas), so those energies are lower in a crystal that is poor in that element, and the sites are not for one equilibrium. A binding energy is that gained when an interstitial guest meets a vacancy that is already there. A solubility is the guests per host atom in equilibrium with 1 bar of each named gas, for an ideal gas and guests that don't meet. Above about −2 it only says how far the guest's activity must fall for the solution to be dilute, and any compound that the guest forms with the host would cap it. Values at a temperature count the guest's own harmonic vibrations and its equivalent places, but not the host's vibrations, expansion, melting or changes of phase, which can be worth a decade or two. A relaxation volume is the defect's swelling of the crystal at a fixed shape: the rise in the cell's pressure times its volume, over the bulk modulus for an even scaling of the perfect crystal. A free crystal's can differ much where the crystal is anisotropic or its atoms shift under pressure, and a small one even in sign. The strain energy is roughly what the even swelling would release, and hasn't been taken off.", "known_errors": "We found no sound measurement for this sort of guest and host, so these values are unchecked. In tests, a still finer mesh moved solution and binding energies by up to 0.07 eV (6%) in eight cases, harder datasets at 600 eV by up to 0.04 eV (1%) in six, and a self-consistent density moved five solution energies by up to 0.03 eV (1%). Seventeen metals' vacancies were within 3% of a second program's. The fine mesh's own correction can be 0.6 eV (20 to 60%), so the other methods, which borrow it, aren't wholly independent. The cell's size wasn't tested. Relaxation volumes come from the coarse mesh, and were up to 12% off for five interstitials, and probably about 20% for copper's vacancy, though one doubtful test gave 50%.", "host": {"name": "ordered Ta₄N₃", "structure": "Nb₄N₃ type, which is rock salt with ordered vacancies on a quarter of the nitrogen sites", "space_group": "I4/mmm (139)", "r²SCAN lattice constants, Å": [4.386, 4.386, 8.591], "r²SCAN bulk modulus, under a uniform stretch with no relaxation, GPa": 327, "supercell": "112 sites, about 12 Å or more from their images", "formation energy, eV per atom": {"r²SCAN": -1.03, "r²SCAN+rVV10": -1.1, "PBEsol": -1.1, "RPBE": -0.75}, "r²SCAN mean Bader charges, e": {"Ta": 1.38, "N": -1.84}}, "forms": {"as an interstitial": {"solution energy, eV": {"from H₂ gas": {"static": {"r²SCAN": 0.0, "r²SCAN+rVV10": -0.06, "PBEsol": -0.44, "RPBE": 0.06}, "with zero-point energies": {"r²SCAN": -0.01, "r²SCAN+rVV10": -0.06, "PBEsol": -0.44, "RPBE": 0.06}}}, "agreement": "r²SCAN, r²SCAN+rVV10, PBEsol and RPBE put the static solution energy from H₂ gas from -0.44 to 0.06 eV, and differ on its sign.", "log₁₀ of the solubility in this form": {"under H₂": {"100 °C": {"r²SCAN": -3.4, "r²SCAN+rVV10": -2.6, "PBEsol": 2.5, "RPBE": -4.2}, "400 °C": {"r²SCAN": -3.6, "r²SCAN+rVV10": -3.2, "PBEsol": -0.3, "RPBE": -4.1}, "800 °C": {"r²SCAN": -3.6, "r²SCAN+rVV10": -3.4, "PBEsol": -1.6, "RPBE": -3.9}}}, "r²SCAN's lowest form": {"form": "The guest lies 1.98 Å from the nearest site, which is one of Ta.", "guest's nearest atoms' distances, Å": {"Ta": [2.05, 2.05, 2.19, 2.19, 2.19, 2.19]}, "guest's Bader charge, e": -0.67, "guest's Bader volume, Å³": 4.4, "quanta of the guest's vibrations, meV": [54, 54, 147], "relaxation volume, Å³": 0.5, "strain energy of the fixed cell, eV": 0.0, "atoms around the guest (x y z from it, Å)": "Ta 0.00 0.00 -2.05; Ta 0.00 0.00 2.05; Ta 0.00 2.19 0.00; Ta 0.00 -2.19 0.00; Ta -2.19 0.00 0.00; Ta 2.19 0.00 0.00; N 0.00 -2.20 2.15; N 0.00 2.20 -2.15; N 0.00 2.20 2.15; N 0.00 -2.20 -2.15; N -2.20 0.00 2.15; N -2.20 0.00 -2.15; N 2.20 0.00 -2.15; N 2.20 0.00 2.15; N -2.19 -2.19 0.00; N -2.19 2.19 0.00; N 2.19 2.19 0.00; N 2.19 -2.19 0.00"}}, "at the N vacancy": {"site": "N has 2 kinds of site, and its lowest vacancy found is on the Wyckoff site 4d with or without the guest.", "lone vacancy's formation energy, eV": {"r²SCAN": 1.89, "r²SCAN+rVV10": 2.06, "PBEsol": 2.02, "RPBE": 1.22}, "solution energy, with the making of the vacancy, eV": {"from H₂ gas": {"static": {"r²SCAN": 1.82, "r²SCAN+rVV10": 1.93, "PBEsol": 1.73, "RPBE": 1.33}, "with zero-point energies": {"r²SCAN": 1.86, "r²SCAN+rVV10": 1.97, "PBEsol": 1.78, "RPBE": 1.37}}}, "binding energy, eV": {"static": {"r²SCAN": 0.08, "r²SCAN+rVV10": 0.07, "PBEsol": -0.16, "RPBE": -0.05}, "with zero-point energies": {"r²SCAN": 0.03, "r²SCAN+rVV10": 0.02, "PBEsol": -0.2, "RPBE": -0.1}}, "agreement": "r²SCAN, r²SCAN+rVV10, PBEsol and RPBE put the static binding energy from -0.16 to 0.08 eV, a spread of 300% of r²SCAN's value, and differ on its sign.", "note": "The guest is hardly bound, or repelled, at the places tried near that vacancy, and one further off may bind it more.", "log₁₀ of the vacancies per host atom that would trap half of the guests": {"100 °C": {"r²SCAN": -1.1, "r²SCAN+rVV10": -1.0, "PBEsol": 2.0, "RPBE": 0.6}, "400 °C": {"r²SCAN": -0.8, "r²SCAN+rVV10": -0.8, "PBEsol": 0.9, "RPBE": 0.1}, "800 °C": {"r²SCAN": -0.7, "r²SCAN+rVV10": -0.6, "PBEsol": 0.4, "RPBE": -0.1}}, "in r²SCAN": {"form": "The guest is on a site of N, 0.0 Å from its centre.", "guest's nearest atoms' distances, Å": {"Ta": [2.07, 2.07, 2.11, 2.11, 2.11, 2.11]}, "guest's Bader charge, e": -0.69, "guest's Bader volume, Å³": 4.2, "quanta of the guest's vibrations, meV": [96, 96, 154], "relaxation volume, Å³": -2.0, "strain energy of the fixed cell, eV": 0.0, "atoms around the guest (x y z from it, Å)": "Ta 0.00 0.00 2.07; Ta 0.00 0.00 -2.07; Ta 0.00 -2.11 -0.09; Ta 0.00 2.11 -0.09; Ta -2.11 0.00 0.09; Ta 2.11 0.00 0.09; N 0.00 2.22 2.18; N 0.00 -2.22 2.18; N -2.22 0.00 -2.18; N 2.22 0.00 -2.18; N -2.23 2.23 0.00; N -2.23 -2.23 0.00; N 2.23 -2.23 0.00; N 2.23 2.23 0.00"}}}, "run_times": ["a perfect crystal, relaxed in r²SCAN in VASP, 3 runs (1 to 7 atoms): 60 to 3,399 s each on 32 vCPUs (AMD EPYC, Intel Xeon).", "a perfect crystal, relaxed in PBEsol in VASP, 2 runs (1 to 7 atoms): 65 to 1,309 s each on 32 vCPUs (AMD EPYC, Intel Xeon).", "a perfect crystal, relaxed in RPBE in VASP, 2 runs (1 to 7 atoms): 53 to 1,514 s each on 32 vCPUs (AMD EPYC).", "a perfect crystal, relaxed in r²SCAN+rVV10 in VASP, 2 runs (1 to 7 atoms): 73 to 2,271 s each on 32 vCPUs (AMD EPYC, Intel Xeon).", "a reference gas, relaxed in r²SCAN in VASP, with its vibrations, 2 runs (2 atoms): 197 to 351 s each on 16 vCPUs (AMD EPYC).", "a reference gas, relaxed in PBEsol in VASP, with its vibrations, 2 runs (2 atoms): 131 to 195 s each on 16 vCPUs (AMD EPYC).", "a reference gas, relaxed in RPBE in VASP, with its vibrations, 2 runs (2 atoms): 90 to 185 s each on 16 vCPUs (AMD EPYC).", "a reference gas, relaxed in r²SCAN+rVV10 in VASP, with its vibrations, 2 runs (2 atoms): 550 to 1,448 s each on 16 vCPUs (AMD EPYC).", "single points in r²SCAN and r²SCAN+rVV10 in VASP, with Bader charges by critic2, and r²SCAN's levels on the fine mesh, 6 runs (111 to 113 atoms): 2,156 to 4,835 s each on 32 vCPUs (AMD EPYC).", "a PBEsol single point in VASP, on the coarse mesh, 6 runs (111 to 113 atoms): 635 to 997 s each on 16 vCPUs (AMD EPYC, Intel Xeon).", "a RPBE single point in VASP, on the coarse mesh, 6 runs (111 to 113 atoms): 631 to 971 s each on 16 vCPUs (AMD EPYC).", "a search for forms and paths with the learned potential PET-MAD-S 1.6, which only proposes structures (113 atoms): 5,171 s on 8 vCPUs (AMD EPYC).", "a search for forms and paths with the learned potential PET-OMat-S 1.0, which only proposes structures (113 atoms): 2,391 s on 8 vCPUs (AMD EPYC).", "the choice of the next runs, with any further paths from the learned potential PET-MAD-S 1.6, 7 runs: 2 to 10 s each on 4 vCPUs (AMD EPYC, Intel Xeon).", "a r²SCAN single point in VASP, to screen a proposed structure, 86 runs (111 to 113 atoms): 429 to 1,257 s each on 16 vCPUs (AMD EPYC, Intel Xeon).", "a r²SCAN relaxation in VASP, with the guest's force constants, 6 runs (112 to 113 atoms): 2,656 to 4,608 s each on 32 vCPUs (AMD EPYC, Intel Xeon).", "a r²SCAN search for a saddle in VASP, with the guest's force constants and a descent to its ends, 2 runs (113 atoms): 10,245 to 12,341 s each on 32 vCPUs (AMD EPYC).", "PBEsol single points in VASP, with and without spin, 3 runs (112 to 113 atoms): 1,396 to 1,643 s each on 16 vCPUs (AMD EPYC).", "a search for single sites' forms with the learned potential PET-MAD-S 1.6, which only proposes structures (111 atoms): 581 s on 4 vCPUs (Intel Xeon).", "a search for single sites' forms with the learned potential PET-OMat-S 1.0, which only proposes structures (111 atoms): 325 s on 4 vCPUs (Intel Xeon).", "a r²SCAN relaxation in VASP (111 atoms): 3,495 s on 32 vCPUs (Intel Xeon).", "a search for the guest's forms at a vacancy with the learned potential PET-MAD-S 1.6, which only proposes structures, 2 runs (112 atoms): 373 to 427 s each on 8 vCPUs (AMD EPYC, Intel Xeon).", "a search for the guest's forms at a vacancy with the learned potential PET-OMat-S 1.0, which only proposes structures (112 atoms): 231 s on 8 vCPUs (AMD EPYC)."]}